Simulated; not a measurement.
{"series": "Paramagnetic pairs with Cl on a site of O in monoclinic ZrO₂, at the charge -2", "what_changes": "its partner (a small v is a vacancy)", "about": "These values are gathered from the members' own records, and the series may have further members that aren't given here. A pair of members is compared in the methods that have both. The methods disagree on it if two put it in opposite orders, each by more than any stated margin, and it's otherwise too close to tell if one is within that margin. Signs are counted likewise. A percentage is null where the mean size is within the margin. Agreement between methods doesn't show that they're right.", "quantities": [{"quantity": "the principal hyperfine coupling of ¹⁷O, for the shell and along the axis where it's largest in HSE06, in MHz", "methods_and_checks": ["These are calculated by DFT in VASP, in HSE06, a dielectric-dependent PBE0, r²SCAN and PBEsol, all at HSE06's static structure, with no spin–orbit coupling. Even in the hybrids, a small isotropic part can be off by tens of per cent or more for that reason, as each record's tests on radicals show. Each cell has one k-point. For the same spin density a coupling goes as 1/S. Against measured couplings, HSE06's median error in size was 7% for nuclei other than transition-metal guests' own, which passed our check, and 39% for those, which missed it: d³ and d⁵ ions were too small, and the d⁷ and d⁸ ions of Co, Ni and Cu too large."], "members": [{"member": "C_O, S = 1/2", "note": "on site 1 of O's 2 kinds (4 Zr at a mean 2.21 Å in the crystal) and site 2 of O's 2 kinds (3 Zr at a mean 2.09 Å in the crystal); a small coupling of Zr is rough; the PAW file's error in its metal's a is large", "HSE06": -11.4, "DD-PBE0": -11.3, "r²SCAN": -15.1, "PBEsol": -8.87}, {"member": "Ca_Zr, S = 1/2", "note": "on site 2 of O's 2 kinds (3 Zr at a mean 2.09 Å in the crystal); a small coupling of Zr is rough; the PAW file's error in its metal's a is large", "HSE06": 9.86, "DD-PBE0": 9.57, "r²SCAN": 4.66, "PBEsol": 8.58}, {"member": "Mg_Zr, S = 1/2", "note": "on site 2 of O's 2 kinds (3 Zr at a mean 2.09 Å in the crystal); a small coupling of Zr is rough; the PAW file's error in its metal's a is large", "HSE06": -11.9, "DD-PBE0": -11.8, "r²SCAN": -15.4, "PBEsol": -8.91}, {"member": "O_i, S = 1/2", "note": "on site 2 of O's 2 kinds (3 Zr at a mean 2.09 Å in the crystal); a small coupling of Zr is rough; the PAW file's error in its metal's a is large", "HSE06": -11.4, "DD-PBE0": -11.3, "r²SCAN": -14.7, "PBEsol": -8.71}, {"member": "Sr_Zr, S = 1/2", "note": "on site 2 of O's 2 kinds (3 Zr at a mean 2.09 Å in the crystal); a small coupling of Zr is rough; the PAW file's error in its metal's a is large", "HSE06": 10.1, "DD-PBE0": 9.82, "r²SCAN": 5.01, "PBEsol": 8.65}, {"member": "v_O, S = 1/2", "note": "on site 1 of O's 2 kinds (4 Zr at a mean 2.21 Å in the crystal) and site 2 of O's 2 kinds (3 Zr at a mean 2.09 Å in the crystal); a small coupling of Zr is rough; the PAW file's error in its metal's a is large", "HSE06": -8.01, "DD-PBE0": -7.79, "r²SCAN": -10.7, "PBEsol": -5.42}], "agreement": {"margin": 1.0, "all methods": {"on_each_member's_sign": {"agree": 6, "disagree": 0}, "on_each_pair's_order": {"agree": 11, "disagree": 0, "too_close_to_tell": 4}}, "DD-PBE0 against HSE06": {"on_each_member's_sign": {"agree": 6, "disagree": 0}, "on_each_pair's_order": {"agree": 11, "disagree": 0, "too_close_to_tell": 4}, "mean_difference": -0.00833, "mean_absolute_difference_as_percent_of_the_mean_size": 1.7, "mean_absolute_difference_in_changes_between_members_as_percent_of_their_mean_size": 2.1}, "r²SCAN against HSE06": {"on_each_member's_sign": {"agree": 6, "disagree": 0}, "on_each_pair's_order": {"agree": 11, "disagree": 0, "too_close_to_tell": 4}, "mean_difference": -3.91, "mean_absolute_difference_as_percent_of_the_mean_size": 37.5, "mean_absolute_difference_in_changes_between_members_as_percent_of_their_mean_size": 10.2}, "PBEsol against HSE06": {"on_each_member's_sign": {"agree": 6, "disagree": 0}, "on_each_pair's_order": {"agree": 11, "disagree": 0, "too_close_to_tell": 4}, "mean_difference": 1.35, "mean_absolute_difference_as_percent_of_the_mean_size": 21.6, "mean_absolute_difference_in_changes_between_members_as_percent_of_their_mean_size": 19.3}}}, {"quantity": "the principal hyperfine coupling of ⁹¹Zr, for the shell and along the axis where it's largest in HSE06, in MHz", "methods_and_checks": ["These are calculated by DFT in VASP, in HSE06, a dielectric-dependent PBE0, r²SCAN and PBEsol, all at HSE06's static structure, with no spin–orbit coupling. Even in the hybrids, a small isotropic part can be off by tens of per cent or more for that reason, as each record's tests on radicals show. Each cell has one k-point. For the same spin density a coupling goes as 1/S. Against measured couplings, HSE06's median error in size was 7% for nuclei other than transition-metal guests' own, which passed our check, and 39% for those, which missed it: d³ and d⁵ ions were too small, and the d⁷ and d⁸ ions of Co, Ni and Cu too large."], "members": [{"member": "C_O, S = 1/2", "note": "on site 1 of O's 2 kinds (4 Zr at a mean 2.21 Å in the crystal) and site 2 of O's 2 kinds (3 Zr at a mean 2.09 Å in the crystal); a small coupling of Zr is rough; the PAW file's error in its metal's a is large", "HSE06": 80.1, "DD-PBE0": 81.6, "r²SCAN": 62.9, "PBEsol": 51.7}, {"member": "Ca_Zr, S = 1/2", "note": "on site 2 of O's 2 kinds (3 Zr at a mean 2.09 Å in the crystal); a small coupling of Zr is rough; the PAW file's error in its metal's a is large", "HSE06": 75.6, "DD-PBE0": 83.1, "r²SCAN": 61.3, "PBEsol": 46.0}, {"member": "Mg_Zr, S = 1/2", "note": "on site 2 of O's 2 kinds (3 Zr at a mean 2.09 Å in the crystal); a small coupling of Zr is rough; the PAW file's error in its metal's a is large", "HSE06": 73.5, "DD-PBE0": 80.0, "r²SCAN": 61.0, "PBEsol": 52.2}, {"member": "O_i, S = 1/2", "note": "on site 2 of O's 2 kinds (3 Zr at a mean 2.09 Å in the crystal); a small coupling of Zr is rough; the PAW file's error in its metal's a is large", "HSE06": 94.6, "DD-PBE0": 100.0, "r²SCAN": 75.7, "PBEsol": 59.2}, {"member": "Sr_Zr, S = 1/2", "note": "on site 2 of O's 2 kinds (3 Zr at a mean 2.09 Å in the crystal); a small coupling of Zr is rough; the PAW file's error in its metal's a is large", "HSE06": 76.4, "DD-PBE0": 81.7, "r²SCAN": 62.6, "PBEsol": 48.4}, {"member": "v_O, S = 1/2", "note": "on site 1 of O's 2 kinds (4 Zr at a mean 2.21 Å in the crystal) and site 2 of O's 2 kinds (3 Zr at a mean 2.09 Å in the crystal); a small coupling of Zr is rough; the PAW file's error in its metal's a is large", "HSE06": 41.3, "DD-PBE0": 44.8, "r²SCAN": 32.3, "PBEsol": 29.5}], "agreement": {"margin": 1.0, "all methods": {"on_each_member's_sign": {"agree": 6, "disagree": 0}, "on_each_pair's_order": {"agree": 9, "disagree": 4, "too_close_to_tell": 2}}, "DD-PBE0 against HSE06": {"on_each_member's_sign": {"agree": 6, "disagree": 0}, "on_each_pair's_order": {"agree": 12, "disagree": 1, "too_close_to_tell": 2}, "mean_difference": 4.95, "mean_absolute_difference_as_percent_of_the_mean_size": 6.7, "mean_absolute_difference_in_changes_between_members_as_percent_of_their_mean_size": 13.6}, "r²SCAN against HSE06": {"on_each_member's_sign": {"agree": 6, "disagree": 0}, "on_each_pair's_order": {"agree": 12, "disagree": 0, "too_close_to_tell": 3}, "mean_difference": -14.3, "mean_absolute_difference_as_percent_of_the_mean_size": 19.4, "mean_absolute_difference_in_changes_between_members_as_percent_of_their_mean_size": 22.3}, "PBEsol against HSE06": {"on_each_member's_sign": {"agree": 6, "disagree": 0}, "on_each_pair's_order": {"agree": 11, "disagree": 2, "too_close_to_tell": 2}, "mean_difference": -25.7, "mean_absolute_difference_as_percent_of_the_mean_size": 35.0, "mean_absolute_difference_in_changes_between_members_as_percent_of_their_mean_size": 49.9}}}]}